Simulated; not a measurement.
{"formula": "RaMg2OsH8", "space_group": "P4_2/mmc", "property": "effective masses", "method": {"name": "r²SCAN without spin–orbit coupling or phonons, as the bare bands' conductivity masses, averaged over each edge's carriers at 300 K", "program": "The DFT code and BoltzTraP2 26.3.1"}, "notes": ["A carrier's mass is the harmonic mean over directions.", "The distance to the next band is the least at one k-point, among the states within 0.1 eV of the edge.", "Spin–orbit coupling on its heavy atoms can change the masses markedly.", "Spin–orbit coupling splits a degenerate valence top, and can make the holes' density-of-states mass lighter.", "The remaining notes are on the crystal's structure and ground state.", "Nearly all the compounds of Ra from which the hull is built are copies of like elements' compounds, so a missing competing phase is likelier than usual.", "The gap in r²SCAN is typically 20 to 30% too narrow, by our tests.", "With spin–orbit coupling a gap in r²SCAN is usually too narrow, so it needn't be nearer the real one than the gap without."], "caution": "Some of these results are doubtful; see the notes after them.", "structure": {"cell": {"a": 5.031, "c": 10.917}, "sites": [["Ra", "2c", 0, 0.5, 0], ["Mg", "4i", 0, 0.5, 0.3599], ["Os", "2e", 0, 0, 0.25], ["H", "4g", 0, 0, 0.0953], ["H", "4k", 0.2444, 0.5, 0.5], ["H", "8n", 0.2409, 0.2409, 0.25]], "relaxed_in": "r²SCAN", "starting_structure": "a guess, made by putting other elements into another crystal's structure, with its cell estimated from like compounds, by learned potentials and a fit to DFT's volumes"}, "values": {"electron_mass_mₑ": 0.65, "electron_masses_by_direction_mₑ": {"in the ab plane": 0.51, "along c": 1.5}, "electron_density_of_states_mass_mₑ": 0.73, "effective_density_of_conduction_states_at_300_K_per_cm3": 1.6e+19, "conduction_bottom_at": "M", "distance_to_the_next_conduction_band_eV": 0.32, "hole_mass_mₑ": 3.3, "hole_masses_by_direction_mₑ": {"in the ab plane": 5.2, "along c": 1.9}, "hole_density_of_states_mass_mₑ": 6.4, "effective_density_of_valence_states_at_300_K_per_cm3": 4.1e+20, "valence_top_at": "A", "distance_to_the_next_valence_band_eV": 0.0}, "ground_state": {"method": "r²SCAN", "program": "dft", "energy_above_hull_meV_per_atom": 0, "magnetic_order": "none"}, "notes_on_the_results": {"notes": ["Two bands meet at the valence top, to within 5 meV."], "on_the_method": {"known_error": "We have no test on bands as narrow as its holes', whose masses depend strongly on the functional, and whose real carriers often hop as small polarons."}}, "run_times": {"this_property": ["r²SCAN single point with band energies, 6 runs (24 atoms, 75 k-points): from 5 s (bands at 69 k-points) to 42 s (bands at 320 k-points) on 16 vCPUs, summing to 2.2 min.", "BoltzTraP2, band interpolation and Boltzmann transport (24 atoms, 8 bands, 471 irreducible k-points): 10 s on 4 vCPUs (Intel Xeon).", "Together these used 35 vCPU-minutes."]}}